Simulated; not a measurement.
{"formula": "Li3TiF8", "space_group": "Cmcm", "property": "band gap", "method": {"name": "HSE06, without phonons or spin–orbit coupling", "program": "dft", "known_error": "We have no test on such magnets, and in our tests on 44 magnetic insulators of 3d metals HSE06 missed the measured gap by 0.7 eV on average."}, "notes": ["The least direct gap is taken within one spin.", "Coordinates of k are in the reciprocal axes of the conventional cell.", "The remaining notes are on the crystal's structure and ground state.", "r²SCAN can choose the wrong magnetic order, or give one to a crystal that really has none."], "caution": "The crystal's structure or ground state is in some doubt; see the notes after the results.", "values": {"band_gap_eV": 3.9, "gap_type": "indirect", "valence_top_at": "Γ", "conduction_bottom_at": "zone-boundary point k = (0, 1, 0)", "least_direct_gap_eV": 3.97, "least_direct_gap_at": "Γ", "sizes_of_the_largest_moments_within_atomic_spheres_μB": {"F": 0.48}}, "structure": {"cell": {"a": 6.602, "b": 12.652, "c": 6.471}, "sites": [["Li", "4c", 0, 0.0517, 0.25], ["Li", "8g", 0.2162, 0.3843, 0.25], ["Ti", "4c", 0, 0.6411, 0.25], ["F", "8f", 0, 0.075, 0.5452], ["F", "8f", 0, 0.3659, 0.0409], ["F", "8g", 0.199, 0.7429, 0.25], ["F", "8g", 0.2028, 0.5357, 0.25]], "relaxed_in": "r²SCAN", "starting_structure": "a guess, made by putting other elements into another crystal's structure, and relaxing or resizing it with learned potentials"}, "ground_state": {"method": "r²SCAN", "program": "dft", "energy_above_hull_meV_per_atom": 48, "band_gap_eV": 2.06, "magnetic_order": "ferromagnetic", "kind_of_order_is_decided_in_this_method": false}, "notes_on_the_results": {"notes": ["Both edges belong to the minority spin.", "The remaining notes are on the crystal's structure and ground state.", "The magnetic order is undecided, since the lowest states are too close to rank with confidence.", "The gap depends on the order: in r²SCAN and on the same k-points, another state, with opposed spins and no net moment, has a gap that is 0.19 eV wider."]}, "run_times": {"this_property": ["HSE06 single point with band energies (24 atoms, 36 k-points, bands at 5 k-points, spin-polarised): 48 s on 16 vCPUs (Intel Xeon)."]}}